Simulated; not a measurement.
{"subject": "Diffusion of O as an interstitial along the (211) twin boundary of WSi2 (C11b)", "series": ["Interstitials diffusing along the (211) twin boundary of WSi2 (C11b), in which the moving element changes", "Diffusion of O as an interstitial along grain boundaries of WSi2 (C11b), in which the boundary changes"], "method": "Plane-wave PAW r²SCAN, at a cutoff of 540 eV, with no spin–orbit coupling, zero-point energy, tunnelling or entropy. The periodic cell has 162 sites and one defect, 8.4 Å from its images. Its size is fixed, as are the atoms at its second boundary, 12.9 Å away. The perfect crystal's cell has 81 sites, and meshes that are about as dense. The perfect crystal's lowest form was also relaxed in r²SCAN in a cell of 432 sites. That changes its lowest energy by -0.09 eV in r²SCAN, -0.08 eV in PBEsol and -0.08 eV in RPBE, and the segregation energies count from there. The perfect crystal's barriers are still the smaller cell's. A learned potential proposed the defect's forms and the hops between them, some of several atoms at once, within about 4.5 Å of the boundary. An optimiser of ours then relaxed on r²SCAN's forces the forms that might be lowest, and the forms and saddles of the lowest routes, aiming at 0.03 eV/Å, on 4 k-points and with a Gaussian smearing of 0.25 eV. Those runs had no spin. For some lesser hop it found only a path that stays under the route's top, and no saddle. Hops in which atoms pass from site to site in a ring round the cell, or that take an antisite about half its width from the rest of the defect, were left out. Each relaxed hop was traced from end to end, in steps that move no atom by more than about 1 Å, so a short one may have no points but its ends and its top. No frequencies were calculated. Each energy is a single point on 27 k-points, with a search for lower electronic states, extrapolated from a smearing of 0.15 eV. There the program solves a few k-points and interpolates to the rest, and the search's trials take a coarser mesh. The other methods are such single points on r²SCAN's deciding structures, on 27 k-points, scaled to their own volume of WSi2: PBEsol (510 eV, lengths × 0.9988) and RPBE (510 eV, lengths × 1.011). Lengths, charges and moments are r²SCAN's. A route is a chain of hops that carries O on without end, at least partly along the named direction, and its migration barrier is its highest point over that defect's lowest form. Each migration barrier counts from the lowest state in its own cell, so where the boundary binds the mover it can have a higher one than the crystal and still carry more.", "known_errors": "In random cases without a gap, a second search, twice as hard and on another potential, changed the easiest direction's value by 0.03 eV on average (2% of the mean value), and by over 0.1 eV in 4 of 32, and the other direction's by 0.02 eV on average (1% of the mean value), and by over 0.1 eV in 3 of 32. In tests, mostly of metals' grain boundaries, a new search in a cell of about twice the area changed the easiest direction's value by 0.15 eV on average (8% of the mean value), and by over 0.1 eV in 7 of 12, and the other direction's by 0.13 eV on average (6% of the mean value), and by over 0.1 eV in 3 of 11. One ordered boundary or interface at 0 K isn't a real one, which is more disordered and has many routes. In MoSi2 and WSi2 a defect's energy can converge slowly with the cell's size. So a weak binding's sign may differ at a lower coverage. ", "lab_check": "Too few measurements could be compared to pass or fail our migration barriers in conducting compounds. The mean error of r²SCAN was 1.56 eV for 3 loosely measured activation energies of guests in films of TiN (205% of their size, with all of ours too high). Such measurements disagree widely, and a film may have open gaps between its grains.", "clean_boundary": {"method": "r²SCAN", "crystal": "C11b", "disorientation_deg": 42.16, "energy_J_m2": 1.596, "excess_volume_A": 0.22, "work_of_separation_J_m2": 3.33, "roomiest_hole_radius_A": 2.23, "roomiest_hole_radius_in_the_bulk_A": 1.74, "repeat_in_coincidence_cells": 1, "found_by": "A search of 1,173 trials on interatomic potentials, ranked by the learned PET-MAD, varied the grains' slide, the boundary's number of atoms and its repeat, at the crystal's composition. r²SCAN relaxed the lowest candidates, and this is the lowest of those that ended soundly, or the simplest that ties with it."}, "in_the_perfect_crystal": [{"defect": "O as an interstitial", "searched": {"PET-MAD": {"starts": 30, "forms": 4, "paths": 69}, "r²SCAN": {"forms": 2, "paths": 3}}, "forms": [{"form": "A", "O": {"neighbours_A": {"Si": [1.8, 1.8], "W": [2.04, 2.04]}, "next_atom_beyond_those_A": 2.54, "Voronoi_volume_A3": 8.8, "Bader_charge_e": -1.68}, "over_the_lowest_form_eV": {"r²SCAN": 0.0}}, {"form": "B", "O": {"neighbours_A": {"Si": [1.6, 1.73], "W": [1.98]}, "next_atom_beyond_those_A": 2.5, "Voronoi_volume_A3": 9.4, "Bader_charge_e": -1.73}, "over_the_lowest_form_eV": {"r²SCAN": 0.15}}], "main_hops": [{"hop": 1, "between_forms": ["B", "B"], "atoms_that_move_A": [["O", 0.94]], "O_at_the_top": {"neighbours_A": {"Si": [1.62, 1.93, 1.94], "W": [1.99]}, "next_atom_beyond_those_A": 2.79, "Voronoi_volume_A3": 9.1, "Bader_charge_e": -1.75}, "top_over_its_two_ends_eV": {"r²SCAN": [0.08, 0.08]}, "top_over_the_lowest_form_eV": {"r²SCAN": 0.23}}, {"hop": 2, "between_forms": ["B", "A"], "atoms_that_move_A": [["O", 1.44]], "O_at_the_top": {"neighbours_A": {"Si": [1.7, 1.85, 2.16], "W": [2.01]}, "next_atom_beyond_those_A": 2.52, "Voronoi_volume_A3": 9.2, "Bader_charge_e": -1.7}, "top_over_its_two_ends_eV": {"r²SCAN": [0.8, 0.95]}, "top_over_the_lowest_form_eV": {"r²SCAN": 0.95}}], "lowest_route_in_any_direction": {"hops_in_a_repeat": 3, "repeat_A": 3.21, "highest_hop": 2, "migration_barrier_eV": {"r²SCAN": 0.95, "PBEsol": 0.96, "RPBE": 0.88}}}], "at_the_boundary": [{"defect": "O as an interstitial", "searched": {"PET-MAD": {"starts": 108, "forms": 43, "paths": 508}, "r²SCAN": {"forms": 8, "paths": 5, "further_tops_looked_at": 26}}, "forms": [{"form": "A", "O": {"height_A": 0.04, "neighbours_A": {"Si": [1.63], "W": [2.02, 2.07]}, "next_atom_beyond_those_A": 2.57, "Voronoi_volume_A3": 11.1, "Bader_charge_e": -1.53}, "atoms_between_sites": ["O", "Si"], "host_atoms_well_off_their_sites": 1, "over_the_lowest_form_eV": {"r²SCAN": 0.0}}, {"form": "B", "O": {"height_A": 0.43, "neighbours_A": {"Si": [1.67, 1.75]}, "next_atom_beyond_those_A": 2.18, "Voronoi_volume_A3": 10.4, "Bader_charge_e": -1.68}, "over_the_lowest_form_eV": {"r²SCAN": 0.37}}, {"form": "C", "O": {"height_A": 1.12, "neighbours_A": {"Si": [1.66, 1.83], "W": [2.01]}, "next_atom_beyond_those_A": 2.63, "Voronoi_volume_A3": 11.0, "Bader_charge_e": -1.63}, "atoms_between_sites": ["O", "Si", "Si"], "host_atoms_well_off_their_sites": 2, "over_the_lowest_form_eV": {"r²SCAN": 0.44}}], "main_hops": [{"hop": 1, "between_forms": ["B", "A"], "atoms_that_move_A": [["O", 2.08]], "O_at_the_top": {"height_A": 0.03, "neighbours_A": {"Si": [1.81, 1.9, 2.14], "W": [2.18, 2.19]}, "next_atom_beyond_those_A": 2.63, "Voronoi_volume_A3": 10.2, "Bader_charge_e": -1.66}, "top_over_its_two_ends_eV": {"r²SCAN": [0.7, 1.08]}, "top_over_the_lowest_form_eV": {"r²SCAN": 1.08}}, {"hop": 2, "between_forms": ["A", "C"], "atoms_that_move_A": [["O", 2.21], ["Si", 0.81]], "O_at_the_top": {"height_A": 0.89, "neighbours_A": {"Si": [1.64]}, "next_atom_beyond_those_A": 1.98, "Voronoi_volume_A3": 11.7, "Bader_charge_e": -1.55}, "top_over_its_two_ends_eV": {"r²SCAN": [1.26, 0.82]}, "top_over_the_lowest_form_eV": {"r²SCAN": 1.26}}], "lowest_route_along_[1-20]": {"hops_in_a_repeat": 3, "repeat_A": {"[1-20]": 2.15, "[21-5]": 3.97}, "highest_hop": 2, "migration_barrier_eV": {"r²SCAN": 1.26, "PBEsol": 1.26, "RPBE": 1.14}}, "lowest_route_along_[21-5]": {"hops_in_a_repeat": 3, "repeat_A": {"[1-20]": 2.15, "[21-5]": 3.97}, "highest_hop": 2, "migration_barrier_eV": {"r²SCAN": 1.26, "PBEsol": 1.26, "RPBE": 1.14}}}], "result": {"in the perfect crystal": {"migration_barrier_eV": {"r²SCAN": 0.95, "PBEsol": 0.96, "RPBE": 0.88}}, "along [1-20]": {"migration_barrier_eV": {"r²SCAN": 1.26, "PBEsol": 1.26, "RPBE": 1.14}}, "along [21-5]": {"migration_barrier_eV": {"r²SCAN": 1.26, "PBEsol": 1.26, "RPBE": 1.14}}, "segregation_energy_eV_negative_if_bound": {"r²SCAN": -2.27, "PBEsol": -2.02, "RPBE": -2.04}, "easiest_top_over_the_lowest_state_in_the_perfect_crystal_eV": {"r²SCAN": -1.01, "PBEsol": -0.76, "RPBE": -0.9}, "easiest_direction_less_the_perfect_crystal_eV": {"r²SCAN": 0.31, "PBEsol": 0.29, "RPBE": 0.26}, "agreement": "The methods agree on the sign. In r²SCAN, PBEsol and RPBE the migration barrier is higher along the boundary. They span 0.05 eV, or 16% of the largest.", "with_the_segregation_energy_counted": {"about": "That difference plus the segregation energy is the change in the activation energy of the flux that this defect carries, while it's dilute and in equilibrium with the perfect crystal. A strongly bound one soon fills its sites, and then gains less. Another defect may carry more.", "easiest_direction_less_the_perfect_crystal_eV": {"r²SCAN": -1.96, "PBEsol": -1.73, "RPBE": -1.78}, "agreement": "The methods agree on the sign. In r²SCAN, PBEsol and RPBE that flux has a lower activation energy along the boundary. They span 0.23 eV, or 12% of the largest."}, "log10_rates": {"about": "The common logarithm of (kT/h) exp(−E/kT), per second, with that migration barrier as E. The prefactor is assumed, and entropies and correlation are left out, so it may be off by a few powers of ten. It's for a defect that is already there.", "at_100_C": {"easiest direction": {"r²SCAN": -4.1, "PBEsol": -4.1, "RPBE": -2.5, "spread": 1.6}, "perfect crystal": {"r²SCAN": 0.1, "PBEsol": -0.1, "RPBE": 1.0, "spread": 1.1}}, "at_400_C": {"easiest direction": {"r²SCAN": 3.7, "PBEsol": 3.7, "RPBE": 4.6, "spread": 0.9}, "perfect crystal": {"r²SCAN": 6.0, "PBEsol": 6.0, "RPBE": 6.6, "spread": 0.6}}}}, "structures": {"of": "O as an interstitial, at the boundary, relaxed in r²SCAN", "cell_A": [[9.3358, 3.9674, 0.0], [-2.8725, 7.9348, 0.0], [0.0, 0.0, 25.8618]], "boundary_at_z_A": 12.93, "symbols": "Si Si W Si W Si Si W Si Si Si W Si W Si Si W Si Si Si W Si W Si Si W Si Si W Si Si W Si Si W Si Si W Si Si W Si Si W Si Si W Si Si Si W Si W Si Si W Si Si W Si Si W Si Si W Si Si W Si Si W Si Si W Si Si W Si Si W Si Si W Si Si W Si Si W Si Si W Si Si Si W Si W Si Si W Si Si W Si Si W Si Si W Si Si W Si Si W Si Si W Si Si W Si Si W Si Si W Si Si W Si Si W Si Si W Si Si Si W Si W Si Si W Si Si W Si Si W Si Si W Si Si W Si Si W Si O", "lowest_form_A": [[1.05, 0.14, 0.0], [3.85, -2.56, 0.0], [5.83, -1.08, 0.0], [2.86, 1.69, 1.21], [2.89, -0.89, 1.57], [5.04, 0.48, 1.99], [5.04, 0.48, 23.87], [2.89, -0.89, 24.29], [2.86, 1.69, 24.65], [3.21, 4.11, 0.0], [6.0, 1.41, 0.0], [7.98, 2.88, 0.0], [5.01, 5.66, 1.21], [5.04, 3.08, 1.57], [7.2, 4.45, 1.99], [7.2, 4.45, 23.87], [5.04, 3.08, 24.29], [5.01, 5.66, 24.65], [5.36, 8.08, 0.0], [8.16, 5.38, 0.0], [10.14, 6.85, 0.0], [7.16, 9.62, 1.21], [7.2, 7.05, 1.57], [9.35, 8.41, 1.99], [9.35, 8.41, 23.87], [7.2, 7.05, 24.29], [7.16, 9.62, 24.65], [5.06, -2.06, 2.44], [2.14, 3.31, 2.95], [2.13, 0.74, 3.42], [4.31, 2.17, 3.85], [4.31, -0.4, 4.34], [4.3, -2.96, 4.83], [1.44, 2.44, 5.26], [1.44, -0.13, 5.76], [3.58, 1.26, 6.22], [3.59, -1.27, 6.68], [5.75, 0.13, 7.15], [5.74, -2.45, 7.63], [2.87, 2.94, 8.06], [2.87, 0.38, 8.56], [2.85, -2.19, 9.05], [5.02, -0.77, 9.47], [5.04, -3.32, 9.92], [2.12, 2.06, 10.47], [2.12, -0.48, 10.92], [4.24, 0.91, 11.25], [4.25, -1.79, 11.69], [6.56, -0.34, 12.28], [3.33, 2.57, 12.94], [1.34, 1.09, 12.93], [4.26, -1.76, 14.18], [4.25, 0.92, 14.63], [2.13, -0.48, 14.95], [2.12, 2.07, 15.39], [5.03, -3.32, 15.93], [5.06, -0.75, 16.36], [2.86, -2.17, 16.81], [2.87, 0.39, 17.3], [2.87, 2.95, 17.8], [5.74, -2.44, 18.22], [5.74, 0.13, 18.72], [3.59, -1.27, 19.18], [3.59, 1.27, 19.64], [1.44, -0.13, 20.11], [1.44, 2.44, 20.61], [4.3, -2.95, 21.03], [4.31, -0.4, 21.53], [4.32, 2.17, 22.01], [2.13, 0.74, 22.44], [2.14, 3.31, 22.91], [5.06, -2.06, 23.42], [7.22, 1.9, 2.44], [4.3, 7.28, 2.95], [4.28, 4.71, 3.41], [6.47, 6.14, 3.85], [6.46, 3.57, 4.33], [6.46, 1.01, 4.82], [3.6, 6.4, 5.25], [3.59, 3.83, 5.75], [5.74, 5.23, 6.21], [5.74, 2.69, 6.67], [7.89, 4.09, 7.15], [7.9, 1.52, 7.62], [5.03, 6.92, 8.07], [5.04, 4.35, 8.55], [5.01, 1.8, 9.02], [7.2, 3.22, 9.5], [7.16, 0.63, 10.02], [4.28, 5.98, 10.4], [4.29, 3.48, 10.91], [6.44, 4.86, 11.34], [6.45, 2.36, 11.76], [8.3, 3.82, 12.98], [5.62, 6.47, 13.0], [3.51, 5.06, 12.89], [6.46, 2.28, 14.14], [6.45, 4.84, 14.54], [4.3, 3.48, 14.96], [4.26, 6.04, 15.38], [7.19, 0.67, 15.93], [7.2, 3.22, 16.38], [5.02, 1.81, 16.85], [5.03, 4.37, 17.31], [5.03, 6.92, 17.78], [7.89, 1.53, 18.22], [7.9, 4.1, 18.72], [5.75, 2.7, 19.18], [5.74, 5.24, 19.65], [3.59, 3.84, 20.11], [3.6, 6.41, 20.61], [6.46, 1.02, 21.03], [6.46, 3.57, 21.53], [6.47, 6.14, 22.01], [4.28, 4.71, 22.45], [4.3, 7.28, 22.92], [7.22, 1.9, 23.42], [9.37, 5.87, 2.44], [6.45, 11.25, 2.95], [6.44, 8.68, 3.42], [8.62, 10.11, 3.85], [8.61, 7.53, 4.33], [8.61, 4.98, 4.83], [5.75, 10.37, 5.25], [5.74, 7.8, 5.76], [7.89, 9.2, 6.22], [7.9, 6.66, 6.68], [10.04, 8.06, 7.15], [10.04, 5.49, 7.65], [7.18, 10.88, 8.08], [7.16, 8.33, 8.58], [7.17, 5.75, 9.04], [9.35, 7.18, 9.49], [9.34, 4.61, 9.95], [6.42, 9.99, 10.48], [6.47, 7.43, 10.92], [8.59, 8.8, 11.35], [8.64, 6.22, 11.72], [10.42, 7.76, 12.95], [7.67, 10.49, 12.93], [5.72, 9.01, 12.92], [8.62, 6.24, 14.16], [8.59, 8.8, 14.52], [6.44, 7.47, 14.98], [6.41, 10.01, 15.39], [9.34, 4.62, 15.9], [9.35, 7.19, 16.38], [7.17, 5.76, 16.82], [7.18, 8.34, 17.29], [7.18, 10.89, 17.79], [10.05, 5.49, 18.21], [10.05, 8.06, 18.72], [7.9, 6.67, 19.18], [7.9, 9.21, 19.64], [5.75, 7.81, 20.11], [5.75, 10.38, 20.61], [8.61, 4.99, 21.03], [8.62, 7.54, 21.53], [8.62, 10.11, 22.01], [6.44, 8.68, 22.44], [6.45, 11.25, 22.91], [9.37, 5.87, 23.42], [5.22, 0.29, 12.97]], "top_of_the_easiest_route_A": [[1.05, 0.14, 0.0], [3.85, -2.56, 0.0], [5.83, -1.08, 0.0], [2.86, 1.69, 1.21], [2.89, -0.89, 1.57], [5.04, 0.48, 1.99], [5.04, 0.48, 23.87], [2.89, -0.89, 24.29], [2.86, 1.69, 24.65], [3.21, 4.11, 0.0], [6.0, 1.41, 0.0], [7.98, 2.88, 0.0], [5.01, 5.66, 1.21], [5.04, 3.08, 1.57], [7.2, 4.45, 1.99], [7.2, 4.45, 23.87], [5.04, 3.08, 24.29], [5.01, 5.66, 24.65], [5.36, 8.08, 0.0], [8.16, 5.38, 0.0], [10.14, 6.85, 0.0], [7.16, 9.62, 1.21], [7.2, 7.05, 1.57], [9.35, 8.41, 1.99], [9.35, 8.41, 23.87], [7.2, 7.05, 24.29], [7.16, 9.62, 24.65], [5.07, -2.06, 2.43], [2.15, 3.31, 2.95], [2.14, 0.74, 3.42], [4.33, 2.17, 3.85], [4.32, -0.4, 4.33], [4.32, -2.96, 4.82], [1.46, 2.43, 5.25], [1.46, -0.14, 5.75], [3.61, 1.26, 6.21], [3.61, -1.28, 6.67], [5.77, 0.12, 7.13], [5.78, -2.46, 7.6], [2.91, 2.94, 8.06], [2.9, 0.37, 8.55], [2.89, -2.19, 9.04], [5.08, -0.76, 9.41], [5.06, -3.36, 9.94], [2.16, 2.03, 10.42], [2.17, -0.48, 10.93], [4.35, 0.9, 11.26], [4.39, -1.68, 11.59], [6.27, -0.25, 12.46], [3.41, 2.51, 12.92], [1.36, 1.09, 12.87], [4.25, -2.34, 13.94], [4.17, 0.98, 14.59], [2.06, -0.47, 14.97], [2.08, 2.1, 15.4], [5.01, -3.33, 16.0], [5.02, -0.75, 16.44], [2.83, -2.16, 16.81], [2.84, 0.4, 17.32], [2.84, 2.95, 17.8], [5.72, -2.43, 18.26], [5.72, 0.14, 18.74], [3.56, -1.27, 19.19], [3.57, 1.27, 19.65], [1.42, -0.13, 20.12], [1.42, 2.44, 20.61], [4.29, -2.95, 21.04], [4.3, -0.4, 21.54], [4.3, 2.18, 22.01], [2.12, 0.74, 22.45], [2.14, 3.32, 22.92], [5.06, -2.06, 23.42], [7.23, 1.9, 2.43], [4.31, 7.28, 2.95], [4.29, 4.71, 3.41], [6.48, 6.14, 3.85], [6.48, 3.56, 4.33], [6.48, 1.01, 4.82], [3.62, 6.4, 5.24], [3.61, 3.83, 5.74], [5.77, 5.23, 6.21], [5.77, 2.69, 6.67], [7.92, 4.09, 7.15], [7.92, 1.52, 7.64], [5.06, 6.91, 8.07], [5.06, 4.35, 8.55], [5.06, 1.79, 9.02], [7.24, 3.21, 9.5], [7.22, 0.62, 9.97], [4.33, 6.0, 10.44], [4.36, 3.45, 10.88], [6.48, 4.85, 11.34], [6.5, 2.29, 11.73], [8.28, 3.81, 13.03], [5.52, 6.49, 12.95], [3.57, 4.96, 12.78], [6.41, 2.22, 14.16], [6.41, 4.84, 14.52], [4.26, 3.5, 14.95], [4.21, 6.04, 15.4], [7.15, 0.66, 15.94], [7.16, 3.22, 16.38], [4.98, 1.82, 16.83], [5.0, 4.38, 17.32], [5.0, 6.92, 17.8], [7.86, 1.53, 18.23], [7.87, 4.1, 18.72], [5.72, 2.71, 19.19], [5.72, 5.24, 19.65], [3.57, 3.84, 20.13], [3.58, 6.42, 20.62], [6.44, 1.02, 21.05], [6.45, 3.57, 21.54], [6.46, 6.14, 22.01], [4.28, 4.71, 22.45], [4.29, 7.28, 22.92], [7.21, 1.91, 23.43], [9.38, 5.87, 2.43], [6.46, 11.25, 2.95], [6.45, 8.68, 3.42], [8.63, 10.1, 3.85], [8.63, 7.53, 4.33], [8.63, 4.98, 4.83], [5.77, 10.37, 5.25], [5.77, 7.8, 5.76], [7.92, 9.2, 6.22], [7.92, 6.66, 6.68], [10.07, 8.05, 7.14], [10.07, 5.48, 7.64], [7.21, 10.88, 8.08], [7.21, 8.33, 8.58], [7.2, 5.75, 9.05], [9.36, 7.16, 9.47], [9.38, 4.61, 9.94], [6.45, 9.99, 10.49], [6.49, 7.44, 10.94], [8.67, 8.82, 11.36], [8.63, 6.21, 11.74], [10.68, 7.63, 12.32], [7.64, 10.49, 12.92], [5.64, 8.99, 12.92], [8.61, 6.29, 14.14], [8.47, 8.84, 14.56], [6.38, 7.44, 14.96], [6.38, 10.0, 15.42], [9.3, 4.63, 15.89], [9.31, 7.2, 16.38], [7.13, 5.76, 16.81], [7.14, 8.33, 17.31], [7.15, 10.89, 17.79], [10.01, 5.5, 18.22], [10.02, 8.07, 18.73], [7.88, 6.67, 19.18], [7.87, 9.21, 19.64], [5.72, 7.81, 20.12], [5.73, 10.38, 20.61], [8.6, 4.99, 21.04], [8.6, 7.54, 21.54], [8.61, 10.11, 22.01], [6.43, 8.68, 22.45], [6.45, 11.25, 22.92], [9.37, 5.87, 23.42], [4.71, -0.76, 13.82]]}, "notes_on_the_results": {"doubts": ["For O as an interstitial, at the boundary: its lowest form also has Si of the clean cell over 0.7 Å from any site, as when the guest pushes an atom aside or takes its place."]}, "run_times": ["search for forms and paths on the learned potential PET-MAD (163 atoms): 4,364 s on 16 vCPUs (AMD EPYC).", "r²SCAN relaxations of forms, paths and saddles in the DFT code, 34 runs (82 to 163 atoms): 89 to 5,283 s each on 8 vCPUs (AMD EPYC, AMD EPYC 9755, Intel Xeon).", "search for forms and paths on the learned potential PET-MAD, 17 runs (82 to 163 atoms): 3 to 3,525 s each on 8 vCPUs (AMD EPYC, Intel Xeon).", "r²SCAN single point, with a search for lower electronic states, in the DFT code, 7 runs (163 to 433 atoms): 37 to 78 s each on one H100.", "PBEsol stresses of the perfect crystal, for its lattice, in the DFT code (3 atoms): 22 s on 16 vCPUs (AMD EPYC).", "PBEsol single point, with a search for lower electronic states, in the DFT code, 4 runs (163 to 433 atoms): 20 to 41 s each on one H100.", "RPBE stresses of the perfect crystal, for its lattice, in the DFT code (3 atoms): 25 s on 16 vCPUs (AMD EPYC).", "RPBE single point, with a search for lower electronic states, in the DFT code, 4 runs (163 to 433 atoms): 22 to 44 s each on one H100.", "r²SCAN single point, with a search for lower electronic states, in the DFT code (162 atoms): 1,405 s on 16 vCPUs (AMD EPYC 9755).", "PBEsol single point, with a search for lower electronic states, in the DFT code (162 atoms): 537 s on 16 vCPUs (Intel Xeon Platinum 8488C).", "RPBE single point, with a search for lower electronic states, in the DFT code (162 atoms): 407 s on 16 vCPUs (Intel Xeon 6975P-C).", "r²SCAN single point, with a search for lower electronic states, in the DFT code, 6 runs (81 to 82 atoms): 323 to 1,905 s each on 8 vCPUs (AMD EPYC, Intel Xeon).", "PBEsol single point, with a search for lower electronic states, in the DFT code, 4 runs (81 to 82 atoms): 160 to 229 s each on 8 vCPUs (AMD EPYC, Intel Xeon).", "RPBE single point, with a search for lower electronic states, in the DFT code, 4 runs (81 to 82 atoms): 122 to 533 s each on 8 vCPUs (AMD EPYC, Intel Xeon).", "r²SCAN relaxation (82 atoms): 77 s on 8 vCPUs (AMD EPYC).", "r²SCAN relaxation (433 atoms): 20 s on one H100."]}